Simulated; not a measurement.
{"reaction": "HfCpCl3 + cyclo[CH2SiH2CH2SiH2] → Hf(CH2SiH2CH2SiH2Cl)CpCl2", "site": "cyclo[CH2SiH2CH2SiH2] stands for a carbosilane ring of two Si. The surface is a low-k SiOCH.", "what": "Exchange, which opens the ring. It breaks Hf–Cl and Si–C, and makes Hf–C and Si–Cl.", "abbreviations": {"Cp": "cyclopentadienyl, C5H5"}, "about": "In area-selective deposition, unwanted growth often starts at a few sites or flaws of the surface that should stay bare. This is one first reaction at such a site, of a precursor, a fragment of one, an inhibitor, a co-reactant or a by-product. The second reactant is a small molecule that stands for one site of a surface, and its other groups only cap the bonds that would go on into the solid. It's free in the gas, so it lacks the solid's stiffness, crowding and neighbouring sites, and a cap that bends round and binds can set a value or a trend. Each molecule is taken as a monomer, though some dimerise, as many of Al's do. The entropies and rates are those of two free molecules, so they don't give a chance of sticking to a surface. The reaction was listed by rule, so the same pair may react faster in another way, and its molecules may never have been made. A complex may be held by a cap, and needn't be the lowest. Formulas show which atoms were joined at the start, and no multiple bonds.", "method": {"program": "PySCF 2.15.1, in Gaussian basis sets with density fitting. Elements beyond Kr have scalar-relativistic core potentials, and lighter ones no relativity.", "search": "The learned potential OrbMol-v2 searched each molecule's shapes, conformers and spins. It sought the path from random guesses with the bonds half made, and by drawing the free molecules together, and followed each saddle down on both sides. Isomers of one complex are taken to interconvert freely.", "structures": "The lowest few forms of each molecule and the lowest path's saddles were relaxed in ωB97X-D3(BJ), in def2-TZVP with def2-SVP on C and H. So were that path's intermediates, and the reactants' complex and the deepest one where the potential binds them by over 34 kJ/mol, in one whole spin. That functional also gave the harmonic vibrations (by finite differences), the dipoles, the Mayer bond orders and the Hirshfeld charges, whose free atoms are spherical, spin-restricted Hartree–Fock ones.", "energies": "Single points on those structures in def2-TZVPD, with no counterpoise correction. ωB97M-V is the main method, and each molecule has the spin that is lowest in it. Open shells are unrestricted, and so is a singlet saddle, pair's complex or molecule with a partly filled d shell, where ωB97X-D3(BJ) finds that lower. Those states were tested for stability only in that functional, from which the others start. The d⁰ molecules of Cr, Ru and Os were tested too, unless a doubt says otherwise, but are taken as open shells only where all four functionals prefer that by 8 kJ/mol or more, since exact exchange favours it. Other singlet molecules are restricted and untested. r²SCAN has no exact exchange, and usually puts barriers too low. Spin–orbit coupling is left out, but for the levels of free O, OH and halogen atoms, which are from separate first-order PBE0 runs in our DFT code.", "thermal_terms": "Ideal gases at 1 bar, of rigid rotors with unscaled harmonic vibrations, each in one conformer. The entropy of modes under about 100 cm⁻¹ is damped by Grimme's formula. All the methods share these terms.", "rates": "Transition-state theory from the free reactants over each saddle, with Eckart's tunnelling. That is in series with their meeting, as hard spheres 5 Å across, and with the products' parting, by detailed balance with such a meeting (or for a single product, with its falling apart at kT/h). They're forward rates, in the limit of high pressure, with any complex in a steady state. An error of 10 kJ/mol changes one eightfold at 300 °C. The shared entropies' error can be tenfold too, and isn't in the spread."}, "known_errors": ["Against measurements on small molecules, ωB97M-V missed three of our five marks. Its reaction enthalpies are off by 7 kJ/mol on average (8%) in 27 cases with no transition metal, which passed, and by 20 (24%) in 14 with one, which missed. Its 16 rates of abstraction are off threefold on average, which passed. Its 12 other rates are off twentyfold, and their changes between like cases by 106%, which missed. The worst are its only two of transition metals: Ti(NMe2)4 with NH3 is ten million times too slow, for no known reason, and Fe(CO)4 with H2, which changes spin, 20,000 times too fast. Its 20 activation energies are off by 7 kJ/mol (42%), which missed. In that order CCSD(T), which lacks that Ti case, is off by 6%, 16%, elevenfold, eightfold and 21%. Four more cases have no calculated rate. Nearly all the rates are of silanes and germanes, and none is of Mo, W, Ru, Rh or Ir, nor of an exchange between centres, a silylation, an addition to an oxo or a transfer of O.", "In 47 random cases with a rate, most of them small, a separate search from other random starts gave one over ten times higher in 1 (2%), by 300,000 times, and over ten times lower in 2.", "DFT refines only the potential's lowest saddle for a stage, unless that fails. ", "No site's model was checked against a measurement on a surface. So a small difference between two sites may be chance."], "molecules": {"HfCpCl3": {"spin": "singlet", "reacting_bonds": ["Hf–Cl 2.35 Å, order 1.10"], "charges_e": ["Hf +0.56"], "dipole_D": 4.32, "symmetry_number": 1}, "cyclo[CH2SiH2CH2SiH2]": {"spin": "singlet", "reacting_bonds": ["Si–C 1.89 Å, order 1.03"], "charges_e": ["Si +0.34"], "dipole_D": 0.4, "symmetry_number": 2}, "Hf(CH2SiH2CH2SiH2Cl)CpCl2": {"spin": "singlet", "reacting_bonds": ["Hf–C 2.20 Å, order 0.98", "Si–Cl 2.07 Å, order 1.06"], "charges_e": ["Hf +0.58", "Si +0.35"], "dipole_D": 2.52, "symmetry_number": 1}}, "the_parted_bond_in_the_product": "Hf–Cl 4.07 Å, order 0.04", "reaction_enthalpy_at_298_K_kJ_mol": {"ωB97M-V": -13.2, "PW6B95-D3(BJ)": -8.5, "PBE0-D3(BJ)": -10.2, "r²SCAN-D4": -5.6, "range": "7.6 kJ/mol, 81% of their mean size", "signs": "agree"}, "of_which_zero_point_kJ_mol": 3.9, "reaction_entropy_at_298_K_J_mol_K": -174.8, "ωB97M-V_reaction_free_energy_at_1_bar_kJ_mol": {"100 °C": 53.2, "200 °C": 72.4, "300 °C": 91.5, "400 °C": 110.7}, "paths": [{"whole_spin": "singlet", "tries": 224, "path": "The lowest found. A lower one may exist.", "stages": [{"saddle_between": "the reactants' complex and the product, by descents on the potential, whose saddle is like this one", "imaginary_mode_cm-1": "192i", "enthalpy_over_the_free_reactants_at_298_K_kJ_mol": {"ωB97M-V": 117.4, "PW6B95-D3(BJ)": 101.7, "PBE0-D3(BJ)": 111.6, "r²SCAN-D4": 122.2, "range": "20.5 kJ/mol, 18% of their mean size", "signs": "agree"}, "of_which_zero_point_kJ_mol": 6.7, "entropy_at_298_K_J_mol_K": -206.5, "parting": ["Hf–Cl 2.60 Å, order 0.50", "Si–C 2.17 Å, order 0.63"], "forming": ["Hf–C 2.51 Å, order 0.44", "Si–Cl 2.31 Å, order 0.68"], "other_bonds_between_the_two": ["Hf–Si 2.85 Å, order 0.24", "Hf–H 2.21 Å, order 0.20"], "charge_on_the_first_reactants_atoms_e": -0.02, "structure_Å": "Hf 0.00 0.00 0.00; C -1.82 -0.94 -1.43; H -1.95 -2.02 -1.44; C -2.44 -0.04 -0.52; H -3.12 -0.31 0.28; C -2.00 1.27 -0.83; H -2.27 2.18 -0.30; C -1.08 1.18 -1.91; H -0.54 2.01 -2.36; C -0.97 -0.19 -2.28; H -0.33 -0.58 -3.07; Cl -0.72 -1.52 1.70; Cl 0.13 1.95 1.37; Cl 2.06 0.89 -1.30; C 1.39 -1.95 -0.74; H 0.32 -2.17 -0.86; H 1.79 -1.91 -1.77; Si 2.24 -3.32 0.21; H 1.50 -3.68 1.44; H 2.49 -4.54 -0.60; C 3.71 -2.24 0.53; H 4.42 -2.31 -0.32; H 4.30 -2.27 1.46; Si 2.77 -0.63 0.30; H 1.73 -0.28 1.34; H 3.80 0.41 0.58"}]}], "rates": {"°C": [100, 200, 300, 400], "log10_rate_constant_cm3_per_molecule_and_s": {"ωB97M-V": [-33.6, -30.0, -27.6, -25.8], "PW6B95-D3(BJ)": [-31.4, -28.2, -26.1, -24.6], "PBE0-D3(BJ)": [-32.8, -29.3, -27.0, -25.4], "r²SCAN-D4": [-34.3, -30.5, -28.0, -26.2], "range": [2.9, 2.3, 1.9, 1.6]}, "ωB97M-V_log10_chance_per_collision": [-24.1, -20.4, -18.1, -16.4], "ωB97M-V_limited_at_300_°C_by": "a saddle", "ωB97M-V_tunnelling_factor_at_the_highest_saddle": [1.0, 1.0, 1.0, 1.0]}, "doubts": ["Some of these results are doubtful; see the notes after them."], "notes_on_the_results": {"doubts": ["The highest saddle is also held by another of the model's groups (Hf–H 2.21 Å, order 0.20). Unless that is a neighbouring group of the site itself, a surface may not offer it, so the saddle may lie too low."]}, "run_times": ["search over shapes, conformers and spins, with the learned potential OrbMol-v2, 2 runs (12 to 14 atoms): 24 to 55 s each on 4 vCPUs (AMD EPYC).", "ωB97X-D3(BJ) relaxations and vibrations, and single points in four functionals, in PySCF (14 atoms): 1,043 s on 8 vCPUs (AMD EPYC).", "ωB97X-D3(BJ) relaxations and vibrations, and single points in four functionals, in PySCF (12 atoms): 348 s on 4 vCPUs (AMD EPYC).", "search over shapes, conformers and spins, with the learned potential OrbMol-v2 (26 atoms): 184 s on 16 vCPUs (AMD EPYC).", "ωB97X-D3(BJ) relaxations and vibrations, and single points in four functionals, in PySCF (26 atoms): 4,036 s on 16 vCPUs (AMD EPYC).", "search for a reaction's path, with the learned potential OrbMol-v2, 2 runs (26 atoms): 1,379 to 1,577 s each on 16 vCPUs (AMD EPYC).", "ωB97X-D3(BJ) saddle search and vibrations, and single points in four functionals, in PySCF (26 atoms): 3,703 s on 16 vCPUs (AMD EPYC)."]}